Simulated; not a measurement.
{"property": "local vibrational modes of a defect", "host": "Hf₀.₅Zr₀.₅O₂ in hafnia's polar orthorhombic form, with Hf and Zr in alternate (001) planes", "formula": "HfZrO4", "defect": "C on a site of O paired with N on a site of O", "symbol": "C_O–N_O", "charge": "+3", "space_group_of_the_host": "Pc", "series": ["Local modes of C on a site of O paired with another defect, in Hf₀.₅Zr₀.₅O₂ in hafnia's polar orthorhombic form, with Hf and Zr in alternate (001) planes", "Local modes of C_O–N_O in Hf₀.₅Zr₀.₅O₂ in hafnia's polar orthorhombic form, with Hf and Zr in alternate (001) planes, by charge", "Local modes of C_O–N_O(+3) across hosts"], "method": "Every value is calculated by DFT, and not measured, in the plane-wave PAW program VASP 6.6.1, and is in the meta-GGA r²SCAN unless it's under another method's name. The cell has 96 sites, on the lattice of r²SCAN in our DFT code, with one mean-value k-point, a cutoff of 500 eV and the PAW files C_GW_new, Hf_sv_GW, N_GW_new, O_GW_new and Zr_sv_GW. Its charge has a uniform background, and its forces no correction for that. Each run began with a rough one in PBEsol, from neutral atoms, whose mismatch in charge can set off a BRMIX warning there. The form and spin that it starts from were the lowest at this charge in HSE06, in a search of many sites, shapes and spins in our DFT code, on an earlier build, in which this charge is stable for some Fermi levels. That leaves out states whose carrier spreads into the host's bands. Such a search misses a lower form in about 4% of cases. r²SCAN relaxed that start, and moved each light atom (N#2 and C#1) by ±0.02 Å along three axes. The other force constants began as the perfect supercell's in r²SCAN, with guessed springs for new bonds. Those that a local mode needs were then calculated, by further moves along it, until at least 95% of it lay along calculated moves. That analysis is by our own code. To compare methods, the screened hybrid HSE06 and the GGAs PBEsol and RPBE were each set to relax the defect in that cell, and to move it there along the highest of those modes, up to three (only the highest of a degenerate set), allowing for a small change in their shape. All keep that one lattice. Each method's own would change its values. There is no dispersion term, spin–orbit coupling, temperature or zero-point expansion of the lattice.", "lab_check": "For modes of heavier atoms, r²SCAN passed a check against 45 measured lines in semiconductors, with none in an oxide. It found no mode for one. Its harmonic values of the rest were 2.0% off on average and 9% at worst, and its changes between defects in one host were 8% off, with the right sign in 269 of the 270 that were over 3%. HSE06 was about 2% off, and PBEsol and RPBE 3 to 4% too low. Over both H and heavier atoms, 45 isotope shifts were 4.6% off. Most of the measured lines were read in abstracts, reviews and tables, and no mode in a gap of the host's bands was among them.", "known_error": "In 95 defects in oxides, nitrides and other crystals with wide gaps, a cell of about twice this size changed local modes by 0.5% on average and 2.6% at most, but for one that relaxed otherwise. A 2×2×2 k-mesh changed those of about 120 defects by 0.2% on average and 3% at most. Harder PAW files at 950 eV changed 115 defects' modes by 0.5% on average and 7% at most. Moving every atom changed three defects' by at most 0.2%. A mode near a band's edge can count as local in one cell and not in another, and one can be missed if it's weakly localised, above all in a gap, or if it lies mostly on a displaced neighbour. Under 1,000 cm⁻¹ HSE06's values, which come from its forces, are now and then rough. ", "definitions": "A local mode here lies outside the perfect crystal's phonon bands (over 1% above their top, or in a gap and 2.5% clear of them), and has at least 30% of its kinetic energy on the light atoms and their neighbours. The defect's other atoms may have modes of their own, which are given apart, and only where they were calculated and lie over 2% above the bands. The point group is that of the atoms within about 3 Å of the defect, to 0.05 Å. Modes that it makes degenerate are given as one, at their mean, since the cell's shape and its k-points can split them, and can lower the point group too. Wavenumbers are harmonic unless they're called anharmonic, and are for each element's commonest isotope. Whether a mode shows in infrared absorption or Raman scattering isn't calculated. A light atom's force constants and own wavenumbers are with every other atom held, along its three principal axes, and aren't lines of a spectrum. Its quartiles are those of the wavenumbers among which its kinetic energy along that axis is shared once all atoms move. Inside the host's bands these are rough, since they rest mostly on the perfect crystal's force constants, and are no sharp lines. A small v is a vacancy.", "notes": ["In the search r²SCAN preferred a somewhat different structure, so in r²SCAN this one may be metastable."], "structure_in_r²SCAN": {"shape": "One C lies between the sites, with 1 N at 1.30 Å, 1 O at 1.37 Å, 2 Hf at 2.33 to 2.57 Å and 1 Zr at 2.50 Å. One N lies 0.47 Å from a 4-fold site of O, with 1 C at 1.30 Å, 2 Hf at 2.22 to 2.48 Å, 2 Zr at 2.27 to 2.63 Å and 6 O at 2.28 to 2.82 Å. A 3-fold site of O is empty, 1.38 Å from the C and 2.35 Å from the N. Those two atoms are 1.30 Å apart.", "point_group": "C1", "atoms_Å": {"C#1": "0.000 0.000 0.000", "N#2": "0.279 -1.192 -0.445", "O#3": "-1.318 0.388 -0.038", "Hf#4": "2.022 -0.775 0.863", "Zr#5": "-1.231 -0.696 -2.063", "Hf#6": "-0.841 -3.039 0.776", "O#7": "0.470 -1.689 2.033", "Hf#8": "-0.884 2.231 0.914", "Zr#9": "1.531 -3.042 -1.828", "O#10": "0.410 -1.663 -3.071", "O#11": "-2.364 -1.941 -0.562"}, "largest_force_left_eV/Å": 0.007}, "electrons_in_r²SCAN": {"net_spin_μB": 0, "least_gap_within_one_spin_at_the_k_point_eV": 3.26, "energies_of_other_net_spins_above_it_unrelaxed_eV": {"2 μB": 2.65}}, "top_of_the_host's_phonon_bands_in_r²SCAN": "784 cm⁻¹, from the force constants of a perfect cell of 144 sites. Those lack the long-range field of the longest longitudinal optical waves, which may lie higher, or in a gap. Without that field a gap among the optical bands can also close, and a mode in it then isn't listed.", "local_modes": [{"r²SCAN_wavenumber_cm⁻¹": 1418, "degeneracy": 1, "lies": "81% above the host's phonon bands", "motion": "It's shared by C#1 and N#2.", "shares_of_its_kinetic_energy": {"C#1": 0.55, "N#2": 0.45}, "moves_for_a_longest_of_1": {"C#1": "-0.10 0.92 0.38", "N#2": "0.15 -0.77 -0.29"}, "changes_of_bonds_with_those_moves": {"C#1–N#2": 1.83, "N#2–Hf#4": 0.2, "N#2–O#3": 0.72, "N#2–Hf#6": -0.36, "N#2–O#7": 0.11, "N#2–Zr#9": -0.77, "N#2–O#10": -0.45, "C#1–O#3": -0.31, "C#1–Hf#4": 0.26, "C#1–Zr#5": 0.52, "C#1–Hf#8": -0.97}, "isotopes_in_r²SCAN": [{"change": "¹⁵N in place of ¹⁴N at N#2", "wavenumber_cm⁻¹": 1397, "shift_cm⁻¹": -21.3}, {"change": "¹³C in place of ¹²C at C#1", "wavenumber_cm⁻¹": 1388, "shift_cm⁻¹": -30.0}], "by_method_cm⁻¹": {"r²SCAN": 1418, "HSE06": 1457, "PBEsol": 1387, "RPBE": 1389}, "methods'_range_as_%_of_their_mean": 5.0}, {"r²SCAN_wavenumber_cm⁻¹": 1044, "degeneracy": 1, "lies": "33% above the host's phonon bands", "motion": "It mainly stretches O#3–C#1.", "shares_of_its_kinetic_energy": {"C#1": 0.69, "O#3": 0.27, "N#2": 0.02}, "moves_for_a_longest_of_1": {"C#1": "0.97 -0.06 0.23", "N#2": "-0.15 -0.05 -0.05", "O#3": "-0.54 0.03 -0.06"}, "changes_of_bonds_with_those_moves": {"C#1–N#2": -0.15, "N#2–Hf#4": 0.14, "N#2–Zr#5": -0.12, "N#2–O#3": 0.33, "N#2–O#11": -0.16, "C#1–O#3": 1.48, "C#1–Hf#4": -0.96, "C#1–Zr#5": 0.67, "C#1–Hf#8": 0.31}, "isotopes_in_r²SCAN": [{"change": "¹⁵N in place of ¹⁴N at N#2", "wavenumber_cm⁻¹": 1043, "shift_cm⁻¹": -0.7}, {"change": "¹³C in place of ¹²C at C#1", "wavenumber_cm⁻¹": 1016, "shift_cm⁻¹": -27.9}, {"change": "¹⁸O in place of ¹⁶O at O#3", "wavenumber_cm⁻¹": 1028, "shift_cm⁻¹": -15.7}], "by_method_cm⁻¹": {"r²SCAN": 1044, "HSE06": 1131, "PBEsol": 1063, "RPBE": 1023}, "methods'_range_as_%_of_their_mean": 10.2}, {"r²SCAN_wavenumber_cm⁻¹": 821, "degeneracy": 1, "lies": "5% above the host's phonon bands, but so near them that the longest longitudinal optical waves, which the cell lacks, may reach it", "shares_of_its_kinetic_energy": {"O#3": 0.45, "N#2": 0.38, "C#1": 0.07}, "moves_for_a_longest_of_1": {"C#1": "-0.13 -0.37 -0.25", "N#2": "0.90 -0.36 0.16", "O#3": "-0.41 0.84 0.34", "O#7": "0.04 0.03 -0.02", "O#10": "0.07 -0.04 -0.03", "O#11": "-0.15 -0.09 0.03"}, "changes_of_bonds_with_those_moves": {"N#2–Hf#4": -0.75, "N#2–Zr#5": 0.78, "N#2–O#3": 1.78, "N#2–O#7": -0.32, "N#2–Zr#9": -0.61, "N#2–O#11": 0.94, "C#1–O#3": 0.6, "C#1–Zr#5": -0.37, "C#1–Hf#8": 0.36}, "isotopes_in_r²SCAN": [{"change": "¹⁵N in place of ¹⁴N at N#2", "wavenumber_cm⁻¹": 811, "shift_cm⁻¹": -10.2}, {"change": "¹³C in place of ¹²C at C#1", "wavenumber_cm⁻¹": 819, "shift_cm⁻¹": -2.4}, {"change": "¹⁸O in place of ¹⁶O at O#3", "wavenumber_cm⁻¹": 802, "shift_cm⁻¹": -19.8}], "by_method_cm⁻¹": {"r²SCAN": 821, "HSE06": 838, "PBEsol": 797, "RPBE": 799}, "methods'_range_as_%_of_their_mean": 5.0}], "light_atoms_in_r²SCAN": [{"atom": "N#2", "neighbours_Å": {"C#1": 1.302, "Hf#4": 2.218, "Zr#5": 2.267, "O#3": 2.283, "Hf#6": 2.481, "O#7": 2.534, "Zr#9": 2.628, "O#10": 2.671, "O#11": 2.75}, "principal_axes": [{"axis": "-0.30 0.90 0.31", "force_constant_eV/Å²": 52.4, "own_wavenumber_cm⁻¹": 1009, "quartiles_cm⁻¹": [250, 820, 1420]}, {"axis": "0.84 0.09 0.54", "force_constant_eV/Å²": 20.5, "own_wavenumber_cm⁻¹": 632, "quartiles_cm⁻¹": [500, 570, 820]}, {"axis": "-0.46 -0.42 0.78", "force_constant_eV/Å²": 8.3, "own_wavenumber_cm⁻¹": 401, "quartiles_cm⁻¹": [260, 360, 480]}]}, {"atom": "C#1", "neighbours_Å": {"N#2": 1.302, "O#3": 1.374, "Hf#4": 2.33, "Zr#5": 2.501, "Hf#8": 2.568}, "principal_axes": [{"axis": "0.13 -0.91 -0.39", "force_constant_eV/Å²": 52.6, "own_wavenumber_cm⁻¹": 1092, "quartiles_cm⁻¹": [310, 1420, 1420]}, {"axis": "0.95 0.00 0.30", "force_constant_eV/Å²": 35.4, "own_wavenumber_cm⁻¹": 896, "quartiles_cm⁻¹": [540, 1040, 1040]}, {"axis": "-0.28 -0.41 0.87", "force_constant_eV/Å²": 8.72, "own_wavenumber_cm⁻¹": 444, "quartiles_cm⁻¹": [300, 480, 520]}]}], "bonds_by_method_Å": {"C#1–N#2": {"r²SCAN": 1.302, "HSE06": 1.3, "PBEsol": 1.312, "RPBE": 1.312}}, "host_crystal": {"primitive_cell_Å": ["0.0000 5.0511 0.0000", "-0.0077 0.0000 5.0781", "5.2654 0.0000 -0.0080"], "supercell_matrices": {"96 sites": [[0, 0, 2], [1, 2, 0], [-2, 0, 1]]}}, "run_times": ["r²SCAN relaxation, force constants and local modes, in VASP, in the small cell (96 atoms): 5,188 s on 16 vCPUs (Intel Xeon).", "HSE06 relaxation and displacements, in VASP, in the small cell (96 atoms): 13,649 s on 32 vCPUs (Intel Xeon).", "PBEsol relaxation and displacements, in VASP, in the small cell (96 atoms): 1,020 s on 16 vCPUs (AMD EPYC).", "RPBE relaxation and displacements, in VASP, in the small cell (96 atoms): 1,111 s on 16 vCPUs (AMD EPYC).", "r²SCAN single point at another spin, in VASP, in the small cell (96 atoms): 469 s on 16 vCPUs (Intel Xeon)."]}